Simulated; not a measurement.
{"series": "Core-level shifts of Nb in rutile SnO₂", "what_changes": "its site, its partner and the charge", "about": "These values are gathered from the members' own records, and the series may have further members that aren't given here. A pair of members is compared in the methods that have both. The methods disagree on it if two put it in opposite orders, each by more than any stated margin, and it's otherwise too close to tell if one is within that margin. Signs are counted likewise. A percentage is null where the mean size is within the margin. Agreement between methods doesn't show that they're right.", "quantities": [{"quantity": "its Nb 3d shift, against the line of Nb_Sn(+1) in the same crystal, in eV", "methods_and_checks": ["Each is a ΔSCF shift in VASP, with a whole core hole, on r²SCAN's structure in a cell of 120 sites, and is positive for a higher binding energy. A small v is a vacancy. This method missed its lab check: r²SCAN's shifts of hosts' atoms were a mean 56% off those measured for the same bonds at surfaces, at interfaces and in films, mostly too large at charged defects and too small at neutral ones, and its shifts of guests were 89% off. That of Si–H in silicon had the wrong sign, and no metal's line was checked."], "members": [{"member": "Al_Sn–Nb_Sn(0)", "note": "The Nb has 6 O at 1.93 to 2.08 Å. With the hole in the reference the lowest empty level lies only 0.15 eV in PBEsol above the highest filled one, at this k-point. So some charge may have fallen towards that hole, or another final state may lie close by, and this shift is less sure.", "r²SCAN": -0.45, "HSE06": -0.48, "PBEsol": -0.42}, {"member": "Ga_Sn–Nb_Sn(0)", "note": "The Nb has 6 O at 1.92 to 2.08 Å. With the hole in the reference the lowest empty level lies only 0.14 eV in PBEsol above the highest filled one, at this k-point. So some charge may have fallen towards that hole, or another final state may lie close by, and this shift is less sure.", "r²SCAN": -0.56, "HSE06": -0.59, "PBEsol": -0.52}, {"member": "In_Sn–Nb_Sn(0)", "note": "The Nb has 6 O at 1.91 to 2.05 Å. With the hole in the reference the lowest empty level lies only 0.15 eV in PBEsol above the highest filled one, at this k-point. So some charge may have fallen towards that hole, or another final state may lie close by, and this shift is less sure.", "r²SCAN": -0.59, "HSE06": -0.62, "PBEsol": -0.56}, {"member": "N_O–Nb_Sn(0)", "note": "The Nb has 1 N at 1.86 Å and 5 O at 2.02 to 2.19 Å. With the hole in the reference the lowest empty level lies only 0.15 eV in PBEsol above the highest filled one, at this k-point. So some charge may have fallen towards that hole, or another final state may lie close by, and this shift is less sure.", "r²SCAN": -1.31, "HSE06": -1.45, "PBEsol": -1.2}, {"member": "Nb_Sn–Zn_Sn(-1)", "note": "The Nb has 6 O at 1.87 to 2.11 Å. With the hole in the reference the lowest empty level lies only 0.14 eV in PBEsol above the highest filled one, at this k-point. So some charge may have fallen towards that hole, or another final state may lie close by, and this shift is less sure.", "r²SCAN": -1.2, "HSE06": -1.26, "PBEsol": -1.13}, {"member": "Nb_Sn–v_Sn(-3)", "note": "The Nb has 6 O at 1.82 to 2.17 Å. With the hole in the reference the lowest empty level lies only 0.15 eV in PBEsol above the highest filled one, at this k-point. So some charge may have fallen towards that hole, or another final state may lie close by, and this shift is less sure.", "r²SCAN": -2.18, "HSE06": -2.32, "PBEsol": -2.05}], "agreement": {"margin": 0.1, "all methods": {"on_each_member's_sign": {"agree": 6, "disagree": 0}, "on_each_pair's_order": {"agree": 12, "disagree": 0, "too_close_to_tell": 3}}, "HSE06 against r²SCAN": {"on_each_member's_sign": {"agree": 6, "disagree": 0}, "on_each_pair's_order": {"agree": 14, "disagree": 0, "too_close_to_tell": 1}, "mean_difference": -0.0717, "mean_absolute_difference_as_percent_of_the_mean_size": 6.8, "mean_absolute_difference_in_changes_between_members_as_percent_of_their_mean_size": 7.9}, "PBEsol against r²SCAN": {"on_each_member's_sign": {"agree": 6, "disagree": 0}, "on_each_pair's_order": {"agree": 12, "disagree": 0, "too_close_to_tell": 3}, "mean_difference": 0.0683, "mean_absolute_difference_as_percent_of_the_mean_size": 6.5, "mean_absolute_difference_in_changes_between_members_as_percent_of_their_mean_size": 6.7}}}]}